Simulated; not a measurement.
{"series": "O replaced by 2 X (7.4 per nm², or 9/4 for each (1×1) cell of the unreconstructed face (a tetragonal cell, with twice the cubic one's area)), on bare tetragonal SrTiO₃(001), TiO₂-ended", "what_changes": "the halogen X", "about": "These values are gathered from the members' own records, and the series may have further members that aren't given here. A pair of members is compared in the methods that have both. The methods disagree on it if two put it in opposite orders, each by more than any stated margin, and it's otherwise too close to tell if one is within that margin. Signs are counted likewise. A percentage is null where the mean size is within the margin. Agreement between methods doesn't show that they're right.", "quantities": [{"quantity": "the mean energy of O(surface) + 2 HX(g) → 2 X(surface) + H₂O(g), in eV", "methods_and_checks": ["r²SCAN+rVV10, on the lowest structures that a search on learned potentials and DFT's relaxations found. A mean or a change counts from the starting surface. RPBE, rev-vdW-DF2 and HSE06 are single points on the r²SCAN+rVV10 structures and lattice, and of those only rev-vdW-DF2 has dispersion. The cell keeps the untreated lattice, so a modified layer can be strained. Energies have no zero-point, thermal or spin–orbit terms, and none is a barrier. These values haven't been checked against measurements."], "members": [{"member": "F", "note": "Back bonds broken in the cell, besides those of the atoms that were exchanged: 10. Added atoms that lie beneath a neighbour: 6. Atoms other than H, N, O, S and halogens that lie over 1.2 Å from the starting places that they best match: 3 Sr (up to 4.0 Å; 3 lifted by over 1.5 Å, and at most 4.0). These changes count from a shifted, turned or mirrored copy of the starting surface, which is nearer to this structure. Its own record lists a doubt.", "r²SCAN+rVV10": -2.21, "RPBE": -1.9, "rev-vdW-DF2": -1.96, "HSE06": -2.11}, {"member": "Cl", "note": "Back bonds broken in the cell, besides those of the atoms that were exchanged: 20. Added atoms that lie beneath a neighbour: 8. Atoms other than H, N, O, S and halogens that lie over 1.2 Å from the starting places that they best match: 3 Sr (up to 5.4 Å; 3 lifted by over 1.5 Å, and at most 5.4) and 4 Ti (up to 5.2 Å; 4 lifted by over 1.5 Å, and at most 4.8). New bonds among the surface's own atoms: 3 Sr–O and 3 Ti–O.", "r²SCAN+rVV10": -1.18, "RPBE": -1.02, "rev-vdW-DF2": -1.09, "HSE06": -1.15}], "agreement": {"margin": 0.03, "all methods": {"on_each_member's_sign": {"agree": 2, "disagree": 0}, "on_each_pair's_order": {"agree": 1, "disagree": 0}}, "RPBE against r²SCAN+rVV10": {"on_each_member's_sign": {"agree": 2, "disagree": 0}, "on_each_pair's_order": {"agree": 1, "disagree": 0}, "mean_difference": 0.235, "mean_absolute_difference_as_percent_of_the_mean_size": 13.9, "mean_absolute_difference_in_changes_between_members_as_percent_of_their_mean_size": 14.6}, "rev-vdW-DF2 against r²SCAN+rVV10": {"on_each_member's_sign": {"agree": 2, "disagree": 0}, "on_each_pair's_order": {"agree": 1, "disagree": 0}, "mean_difference": 0.17, "mean_absolute_difference_as_percent_of_the_mean_size": 10.0, "mean_absolute_difference_in_changes_between_members_as_percent_of_their_mean_size": 15.5}, "HSE06 against r²SCAN+rVV10": {"on_each_member's_sign": {"agree": 2, "disagree": 0}, "on_each_pair's_order": {"agree": 1, "disagree": 0}, "mean_difference": 0.065, "mean_absolute_difference_as_percent_of_the_mean_size": 3.8, "mean_absolute_difference_in_changes_between_members_as_percent_of_their_mean_size": 6.8}}}, {"quantity": "the rise of the vacuum level over the slab's inside, in eV", "methods_and_checks": ["r²SCAN+rVV10, on the lowest structures that a search on learned potentials and DFT's relaxations found. A mean or a change counts from the starting surface. RPBE, rev-vdW-DF2 and HSE06 are single points on the r²SCAN+rVV10 structures and lattice, and of those only rev-vdW-DF2 has dispersion. The cell keeps the untreated lattice, so a modified layer can be strained. Energies have no zero-point, thermal or spin–orbit terms, and none is a barrier. These values haven't been checked against measurements. A rebuilt layer's shift of levels depends on the structure that its search ended in, which all the methods share. In 76 such layers a second search moved it by a mean 22% (0.24 eV) in r²SCAN+rVV10, and by up to 2 eV, with a change of sign. It moved 78 plain overlayers' shifts by a mean 4%, and seven of those by 0.05 to 0.5 eV."], "members": [{"member": "F", "note": "Its own record lists a doubt.", "r²SCAN+rVV10": -0.02, "RPBE": 0.0, "rev-vdW-DF2": -0.07, "HSE06": 0.08}, {"member": "Cl", "r²SCAN+rVV10": 1.19, "RPBE": 1.29, "rev-vdW-DF2": 1.1, "HSE06": 1.2}], "agreement": {"margin": 0.03, "all methods": {"on_each_member's_sign": {"agree": 1, "disagree": 1}, "on_each_pair's_order": {"agree": 1, "disagree": 0}}, "RPBE against r²SCAN+rVV10": {"on_each_member's_sign": {"agree": 1, "disagree": 0, "too_close_to_tell": 1}, "on_each_pair's_order": {"agree": 1, "disagree": 0}, "mean_difference": 0.06, "mean_absolute_difference_as_percent_of_the_mean_size": 9.9, "mean_absolute_difference_in_changes_between_members_as_percent_of_their_mean_size": 6.6}, "rev-vdW-DF2 against r²SCAN+rVV10": {"on_each_member's_sign": {"agree": 1, "disagree": 0, "too_close_to_tell": 1}, "on_each_pair's_order": {"agree": 1, "disagree": 0}, "mean_difference": -0.07, "mean_absolute_difference_as_percent_of_the_mean_size": 11.6, "mean_absolute_difference_in_changes_between_members_as_percent_of_their_mean_size": 3.3}, "HSE06 against r²SCAN+rVV10": {"on_each_member's_sign": {"agree": 1, "disagree": 0, "too_close_to_tell": 1}, "on_each_pair's_order": {"agree": 1, "disagree": 0}, "mean_difference": 0.055, "mean_absolute_difference_as_percent_of_the_mean_size": 9.1, "mean_absolute_difference_in_changes_between_members_as_percent_of_their_mean_size": 7.4}}}, {"quantity": "the energy to take off SrX₂(g), in eV", "methods_and_checks": ["r²SCAN+rVV10. Each value is one local removal from the lowest structure that a search found, with ligands from within 5 Å. What stays behind was only relaxed, so a value is an upper bound, and can jump by several eV between members with the atom that was within reach and how well its hole heals. All the methods share those structures, so their agreement doesn't make such a jump a trend in etching. None has been checked against a measurement. RPBE, rev-vdW-DF2 and HSE06 are single points on the r²SCAN+rVV10 structures and lattice, and of those only rev-vdW-DF2 has dispersion. The cell keeps the untreated lattice, so a modified layer can be strained. Energies have no zero-point, thermal or spin–orbit terms, and none is a barrier."], "members": [{"member": "F", "note": "Bonds cut: 4 Sr–F and 1 Ti–F. It had 2 of its 2 ligands already. Its own record lists a doubt.", "r²SCAN+rVV10": 4.58, "RPBE": 3.05, "rev-vdW-DF2": 4.05, "HSE06": 3.86}, {"member": "Cl", "note": "Bonds cut: 5 Sr–Cl, 1 Sr–O and 1 Ti–Cl. It had 2 of its 2 ligands already.", "r²SCAN+rVV10": 3.46, "RPBE": 1.51, "rev-vdW-DF2": 3.08, "HSE06": 2.41}], "agreement": {"margin": 0.03, "all methods": {"on_each_member's_sign": {"agree": 2, "disagree": 0}, "on_each_pair's_order": {"agree": 1, "disagree": 0}}, "RPBE against r²SCAN+rVV10": {"on_each_member's_sign": {"agree": 2, "disagree": 0}, "on_each_pair's_order": {"agree": 1, "disagree": 0}, "mean_difference": -1.74, "mean_absolute_difference_as_percent_of_the_mean_size": 43.3, "mean_absolute_difference_in_changes_between_members_as_percent_of_their_mean_size": 37.5}, "rev-vdW-DF2 against r²SCAN+rVV10": {"on_each_member's_sign": {"agree": 2, "disagree": 0}, "on_each_pair's_order": {"agree": 1, "disagree": 0}, "mean_difference": -0.455, "mean_absolute_difference_as_percent_of_the_mean_size": 11.3, "mean_absolute_difference_in_changes_between_members_as_percent_of_their_mean_size": 13.4}, "HSE06 against r²SCAN+rVV10": {"on_each_member's_sign": {"agree": 2, "disagree": 0}, "on_each_pair's_order": {"agree": 1, "disagree": 0}, "mean_difference": -0.885, "mean_absolute_difference_as_percent_of_the_mean_size": 22.0, "mean_absolute_difference_in_changes_between_members_as_percent_of_their_mean_size": 29.5}}}, {"quantity": "the energy to take off TiX₄(g), in eV", "methods_and_checks": ["r²SCAN+rVV10. Each value is one local removal from the lowest structure that a search found, with ligands from within 5 Å. What stays behind was only relaxed, so a value is an upper bound, and can jump by several eV between members with the atom that was within reach and how well its hole heals. All the methods share those structures, so their agreement doesn't make such a jump a trend in etching. None has been checked against a measurement. RPBE, rev-vdW-DF2 and HSE06 are single points on the r²SCAN+rVV10 structures and lattice, and of those only rev-vdW-DF2 has dispersion. The cell keeps the untreated lattice, so a modified layer can be strained. Energies have no zero-point, thermal or spin–orbit terms, and none is a barrier."], "members": [{"member": "F", "note": "Bonds cut: 3 Ti–O, 4 Ti–F and 6 Sr–F. It had 3 of its 4 ligands, but by the net change it left 1 of those behind, and took 2 from other atoms. Its own record lists a doubt.", "r²SCAN+rVV10": 5.6, "RPBE": 2.71, "rev-vdW-DF2": 4.66, "HSE06": 4.3}, {"member": "Cl", "note": "Bonds cut: 1 Ti–O, 2 Sr–Cl and 1 Ti–Cl. It had 3 of its 4 ligands, and took 1 from other atoms.", "r²SCAN+rVV10": 1.87, "RPBE": 0.25, "rev-vdW-DF2": 1.58, "HSE06": 0.98}], "agreement": {"margin": 0.03, "all methods": {"on_each_member's_sign": {"agree": 2, "disagree": 0}, "on_each_pair's_order": {"agree": 1, "disagree": 0}}, "RPBE against r²SCAN+rVV10": {"on_each_member's_sign": {"agree": 2, "disagree": 0}, "on_each_pair's_order": {"agree": 1, "disagree": 0}, "mean_difference": -2.25, "mean_absolute_difference_as_percent_of_the_mean_size": 60.4, "mean_absolute_difference_in_changes_between_members_as_percent_of_their_mean_size": 34.0}, "rev-vdW-DF2 against r²SCAN+rVV10": {"on_each_member's_sign": {"agree": 2, "disagree": 0}, "on_each_pair's_order": {"agree": 1, "disagree": 0}, "mean_difference": -0.615, "mean_absolute_difference_as_percent_of_the_mean_size": 16.5, "mean_absolute_difference_in_changes_between_members_as_percent_of_their_mean_size": 17.4}, "HSE06 against r²SCAN+rVV10": {"on_each_member's_sign": {"agree": 2, "disagree": 0}, "on_each_pair's_order": {"agree": 1, "disagree": 0}, "mean_difference": -1.09, "mean_absolute_difference_as_percent_of_the_mean_size": 29.3, "mean_absolute_difference_in_changes_between_members_as_percent_of_their_mean_size": 11.0}}}]}